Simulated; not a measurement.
{"series": "Adsorption of GaEt3 on wurtzite ZnO(10-10)", "what_changes": "how the surface is ended", "about": "These values are gathered from the members' own records, and the series may have further members that aren't given here. A pair of members is compared in the methods that have both. The methods disagree on it if two put it in opposite orders, each by more than any stated margin, and it's otherwise too close to tell if one is within that margin. Signs are counted likewise. A percentage is null where the mean size is within the margin. Agreement between methods doesn't show that they're right.", "quantities": [{"quantity": "adsorption energy, in eV", "methods_and_checks": ["Plane-wave PAW DFT, with one adsorbate in a periodic slab's cell. A learned potential proposed the poses, r²SCAN+rVV10 relaxed the best, and the other functionals took its lowest structure, which they relaxed again on metals and left as it was elsewhere, so another form may be lower in them. Each value is for the lowest structure found in which the adsorbate stays whole, counted from the clean slab and the free adsorbate, and is negative for binding. A member that reacted in every start, or in effect in its lowest structure, is missing. Reactions weren't searched for and no barrier was calculated, so a member with no remark on a lower product may be only metastable too. Members can also differ in their cell, as each one's coverage shows, and unlike surfaces in their slab's thickness and in how fully they're ended."], "members": [{"member": "bare wurtzite ZnO(10-10)", "note": "0.7 per nm²; Ga bonded to the surface's O at 1.96 Å; its class is unchecked against measurements", "r²SCAN+rVV10": -2.19, "rev-vdW-DF2": -1.73, "RPBE-D3": -1.99, "HSE06-D3": -2.17, "ωB97M-V": -2.13}, {"member": "fluorinated wurtzite ZnO(10-10), with 11.9 F per nm²", "note": "0.7 per nm²; C bonded to the surface's Zn at 2.00 Å, with 1 Ga–C bond much stretched, with 1 Zn–O bond of the slab opened; counted from a metastable form of the clean slab; the search also met a lower product of a reaction, at -1.92 eV in r²SCAN+rVV10; its class is unchecked against measurements; its own record has a doubt", "rev-vdW-DF2": -1.12, "RPBE-D3": -1.08, "HSE06-D3": -1.17, "ωB97M-V": -1.2}, {"member": "hydroxylated wurtzite ZnO(10-10), with 3.0 terminal OH, 3.0 bridging OH and 3.0 H₂O per nm²", "note": "0.7 per nm²; Ga bonded to the surface's O at 2.06 Å; its class is unchecked against measurements", "r²SCAN+rVV10": -1.26, "rev-vdW-DF2": -0.9, "RPBE-D3": -1.05, "HSE06-D3": -1.18, "ωB97M-V": -1.25}]}]}